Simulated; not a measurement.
{"formula": "CsGaTiO4", "space_group": "Cm", "property": "band gap", "method": {"name": "HSE06, without phonons or spin–orbit coupling, but for the values that name the coupling", "program": "dft"}, "notes": ["HSE06's band edges were sought on its k-mesh, at points where the ground state's bands lie at or near their edges, and where its own levels pointed to a narrower gap. So a place that symmetry doesn't fix is usually taken from those bands, and is only rough.", "Coordinates of k are in the reciprocal axes of the conventional cell."], "caution": "The crystal's structure or ground state is in some doubt; see the notes after the results.", "values": {"band_gap_eV": 5.64, "gap_type": "indirect", "valence_top_at": "near k = (0.46, 0, −0.6)", "conduction_bottom_at": "Γ", "least_direct_gap_eV": 5.76, "least_direct_gap_at": "Γ", "band_gap_with_spin_orbit_eV": 5.64}, "structure": {"cell": {"a": 11.415, "b": 9.436, "c": 5.694, "beta": 120.33}, "sites": [["Cs", "2a", 0, 0, 0], ["Cs", "2a", 0.4207, 0, 0.9087], ["Ga", "4b", 0.1251, 0.312, 0.6321], ["Ti", "4b", 0.293, 0.3073, 0.3043], ["O", "2a", 0.6005, 0, 0.6004], ["O", "2a", 0.7798, 0, 0.2951], ["O", "4b", 0.171, 0.2374, 0.3896], ["O", "4b", 0.2551, 0.2468, 0.9726], ["O", "4b", 0.4624, 0.2635, 0.5661]], "relaxed_in": "r²SCAN", "starting_structure": "a guess, made by putting other elements into another crystal's structure, and relaxing or resizing it with learned potentials"}, "ground_state": {"method": "r²SCAN", "program": "dft", "energy_above_hull_meV_per_atom": 0, "band_gap_eV": 4.51, "magnetic_order": "none"}, "notes_on_the_results": {"notes": ["Spin–orbit coupling doesn't change the gap in r²SCAN on this structure, and so is taken not to change HSE06's.", "The remaining notes are on the crystal's structure and ground state.", "The crystal's relaxation moved far from the starting structure."], "on_the_method": {"known_error": "In our tests on 35 oxides of early transition metals to which it gave over 4 eV, HSE06's gap was always wider than the measured one, mostly an edge of absorption, by 1.0 eV on average."}}, "run_times": {"this_property": ["HSE06 single point with band energies (14 atoms, 24 k-points, bands at 5 k-points): 20 s on 16 vCPUs (Intel Xeon).", "r²SCAN+SOC single point with band energies (14 atoms, 32 k-points, with a search for the band edges over many further k-points): 50 s on 16 vCPUs (Intel Xeon).", "Together these used 19 vCPU-minutes.", "Of these, the runs added for a study of the band edges with spin–orbit coupling (methods run: r²SCAN+SOC) used 13 vCPU-minutes.", "A calculation may also rest on runs that weren't added for it."]}}